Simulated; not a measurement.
{"formula": "Fr2LiTaSe4", "space_group": "Fddd", "property": "Bader charges", "method": {"name": "r²SCAN+rVV10, with Bader's analysis of the density", "program": "our DFT code", "known_error": "In our tests on over 100 crystals, our DFT code's and VASP's mean charges of an element differed by 0.01 e in the median, and by about 0.3 e at most, in perchlorates, where our DFT code's match a calculation with all the electrons."}, "notes": ["A Bader charge is not an oxidation state: in a salt it's usually smaller, and in an alloy it also counts how the atoms share the space.", "Our own script averages the atoms' charges, and gives any maximum of the density on a bond between two like atoms of a non-metal or metalloid to those atoms.", "The values leave out spin–orbit coupling.", "The remaining notes are on the crystal's structure and ground state.", "Nearly all the compounds of Fr from which the hull is built are copies of like elements' compounds, so a missing competing phase is likelier than usual.", "The gap in r²SCAN+rVV10 is typically 20 to 30% too narrow, by our tests."], "values": {"mean_charges_e": {"Fr": 0.83, "Li": 0.87, "Ta": 1.81, "Se": -1.08}, "mean_basin_volumes_Å3": {"Fr": 45.1, "Li": 3.6, "Ta": 16.1, "Se": 43.3}}, "structure": {"origin_choice": 2, "cell": {"a": 6.152, "b": 14.373, "c": 25.648}, "sites": [["Fr", "16g", 0.125, 0.125, 0.3007], ["Li", "8a", 0.125, 0.125, 0.125], ["Ta", "8b", 0.125, 0.125, 0.625], ["Se", "32h", 0.1066, 0.2789, 0.8225]], "relaxed_in": "r²SCAN+rVV10", "starting_structure": "a guess, made by putting other elements into another crystal's structure, with its cell estimated from like compounds, by learned potentials and a fit to DFT's volumes"}, "ground_state": {"method": "r²SCAN+rVV10", "program": "our DFT code", "energy_above_hull_meV_per_atom": 0, "magnetic_order": "none"}, "run_times": {"this_property": ["Our DFT code, r²SCAN+rVV10 single point with Bader charges (16 atoms, 80 k-points): 37 s on 16 vCPUs (Intel Xeon)."]}}